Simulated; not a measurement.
{"series": "Wet etching by OH⁻, with 3 further water molecules: Ge–OSiH₃, with OH or F on the centre", "what_changes": "the number of F groups on the centre", "about": "These values are gathered from the members' own records, and the series may have further members that aren't given here. A pair of members is compared in the methods that have both. The methods disagree on it if two put it in opposite orders, each by more than any stated margin, and it's otherwise too close to tell if one is within that margin. Signs are counted likewise. A percentage is null where the mean size is within the margin. Agreement between methods doesn't show that they're right.", "quantities": [{"quantity": "the free-energy barrier at 25 °C, in kJ/mol, as the largest rise from the separate reactants, their complex or an intermediate", "methods_and_checks": ["Each cluster is a free molecule, whose name gives the bond that breaks after a dash, or as atoms 1 and 2 of its SMILES, and one step's rate isn't a film's etch rate. The functionals' values are def2-TZVPD single points by PySCF 2.15.1, in SMD water unless another continuum is named, on B3LYP-D4's structures, which a learned potential proposed, and with B3LYP-D4's vibrations. Any CCSD(T) is Psi4 1.11's DLPNO, with MP2's correction to the basis limit and ωB97M-V's solvation. The separate reactants are the cluster alone, and the etchant with its waters, each at 1 mol/L but for water, which is pure. Every method's barrier is along the path whose top is the lowest found by ωB97M-V, though it may start from a minimum beside that path, and every method's highest free energy is on that same path, which needn't be the lowest by the other methods. These calculations missed their check against measurements. ωB97M-V's barriers are 13 kJ/mol (17%) off on average for molecules in water, and order 49 of 53 clearly different pairs rightly, but its differences are about as far off as the measured ones are large. Against films' etch rates it's 27 kJ/mol (30%) off for Si, Ge and their compounds, and 44 (54%) too low for metals' oxides. It orders only 24 of 35 clear pairs of films rightly, and wrongly makes nitride faster than silica in dilute HF, and Ge slower than Si in H₂O₂.", "Water's own path also runs in such a bath, so a barrier above water's doesn't mean that this etchant slows the step."], "members": [{"member": "Ge(OH)₃–OSiH₃", "note": "Associative.", "ωB97M-V": 29.3, "PBE0-D3(BJ)": 30.3, "r²SCAN-D4": 25.9, "LC-ωPBE-D3(BJ)": 30.4, "CCSD(T)": 38.7, "ωB97M-V in C-PCM": 31.8}, {"member": "Ge(OH)₂F–OSiH₃", "note": "Associative.", "ωB97M-V": 52.3, "PBE0-D3(BJ)": 43.8, "r²SCAN-D4": 45.2, "LC-ωPBE-D3(BJ)": 49.7, "ωB97M-V in C-PCM": 51.8}, {"member": "Ge(OH)F₂–OSiH₃", "note": "Associative.", "ωB97M-V": 55.7, "PBE0-D3(BJ)": 54.2, "r²SCAN-D4": 41.8, "LC-ωPBE-D3(BJ)": 55.0, "ωB97M-V in C-PCM": 57.6}, {"member": "GeF₃–OSiH₃", "note": "Associative. Its record lists a doubt.", "ωB97M-V": 38.5, "PBE0-D3(BJ)": 40.5, "r²SCAN-D4": 35.6, "LC-ωPBE-D3(BJ)": 42.0, "ωB97M-V in C-PCM": 45.5}], "agreement": {"margin": 4.0, "all methods": {"on_each_member's_sign": {"agree": 4, "disagree": 0}, "on_each_pair's_order": {"agree": 4, "disagree": 0, "too_close_to_tell": 2}}, "PBE0-D3(BJ) against ωB97M-V": {"on_each_member's_sign": {"agree": 4, "disagree": 0}, "on_each_pair's_order": {"agree": 4, "disagree": 0, "too_close_to_tell": 2}, "mean_difference": -1.75, "mean_absolute_difference_as_percent_of_the_mean_size": 7.4, "mean_absolute_difference_in_changes_between_members_as_percent_of_their_mean_size": 36.6}, "r²SCAN-D4 against ωB97M-V": {"on_each_member's_sign": {"agree": 4, "disagree": 0}, "on_each_pair's_order": {"agree": 5, "disagree": 0, "too_close_to_tell": 1}, "mean_difference": -6.83, "mean_absolute_difference_as_percent_of_the_mean_size": 15.5, "mean_absolute_difference_in_changes_between_members_as_percent_of_their_mean_size": 39.5}, "LC-ωPBE-D3(BJ) against ωB97M-V": {"on_each_member's_sign": {"agree": 4, "disagree": 0}, "on_each_pair's_order": {"agree": 5, "disagree": 0, "too_close_to_tell": 1}, "mean_difference": 0.325, "mean_absolute_difference_as_percent_of_the_mean_size": 4.5, "mean_absolute_difference_in_changes_between_members_as_percent_of_their_mean_size": 21.6}, "ωB97M-V in C-PCM against ωB97M-V": {"on_each_member's_sign": {"agree": 4, "disagree": 0}, "on_each_pair's_order": {"agree": 5, "disagree": 0, "too_close_to_tell": 1}, "mean_difference": 2.72, "mean_absolute_difference_as_percent_of_the_mean_size": 6.8, "mean_absolute_difference_in_changes_between_members_as_percent_of_their_mean_size": 24.8}}}, {"quantity": "the path's highest free energy above the separate reactants at 25 °C, in kJ/mol", "methods_and_checks": ["Each cluster is a free molecule, whose name gives the bond that breaks after a dash, or as atoms 1 and 2 of its SMILES, and one step's rate isn't a film's etch rate. The functionals' values are def2-TZVPD single points by PySCF 2.15.1, in SMD water unless another continuum is named, on B3LYP-D4's structures, which a learned potential proposed, and with B3LYP-D4's vibrations. Any CCSD(T) is Psi4 1.11's DLPNO, with MP2's correction to the basis limit and ωB97M-V's solvation. The separate reactants are the cluster alone, and the etchant with its waters, each at 1 mol/L but for water, which is pure. Every method's barrier is along the path whose top is the lowest found by ωB97M-V, though it may start from a minimum beside that path, and every method's highest free energy is on that same path, which needn't be the lowest by the other methods. These calculations missed their check against measurements. ωB97M-V's barriers are 13 kJ/mol (17%) off on average for molecules in water, and order 49 of 53 clearly different pairs rightly, but its differences are about as far off as the measured ones are large. Against films' etch rates it's 27 kJ/mol (30%) off for Si, Ge and their compounds, and 44 (54%) too low for metals' oxides. It orders only 24 of 35 clear pairs of films rightly, and wrongly makes nitride faster than silica in dilute HF, and Ge slower than Si in H₂O₂.", "Water's own path also runs in such a bath, so a barrier above water's doesn't mean that this etchant slows the step."], "members": [{"member": "Ge(OH)₃–OSiH₃", "ωB97M-V": 20.4, "PBE0-D3(BJ)": 22.4, "r²SCAN-D4": 10.6, "LC-ωPBE-D3(BJ)": 30.4, "CCSD(T)": 29.8, "ωB97M-V in C-PCM": 5.1}, {"member": "Ge(OH)₂F–OSiH₃", "ωB97M-V": 2.5, "PBE0-D3(BJ)": 5.0, "r²SCAN-D4": -12.5, "LC-ωPBE-D3(BJ)": 11.1, "ωB97M-V in C-PCM": -5.8}, {"member": "Ge(OH)F₂–OSiH₃", "ωB97M-V": -17.4, "PBE0-D3(BJ)": -11.1, "r²SCAN-D4": -19.4, "LC-ωPBE-D3(BJ)": -9.7, "ωB97M-V in C-PCM": -26.5}, {"member": "GeF₃–OSiH₃", "ωB97M-V": 38.5, "PBE0-D3(BJ)": 40.5, "r²SCAN-D4": 35.6, "LC-ωPBE-D3(BJ)": 42.0, "ωB97M-V in C-PCM": 45.5}], "agreement": {"margin": 4.0, "all methods": {"on_each_member's_sign": {"agree": 3, "disagree": 1}, "on_each_pair's_order": {"agree": 6, "disagree": 0}}, "PBE0-D3(BJ) against ωB97M-V": {"on_each_member's_sign": {"agree": 3, "disagree": 0, "too_close_to_tell": 1}, "on_each_pair's_order": {"agree": 6, "disagree": 0}, "mean_difference": 3.2, "mean_absolute_difference_as_percent_of_the_mean_size": 16.2, "mean_absolute_difference_in_changes_between_members_as_percent_of_their_mean_size": 7.2}, "r²SCAN-D4 against ωB97M-V": {"on_each_member's_sign": {"agree": 3, "disagree": 0, "too_close_to_tell": 1}, "on_each_pair's_order": {"agree": 6, "disagree": 0}, "mean_difference": -7.42, "mean_absolute_difference_as_percent_of_the_mean_size": 37.7, "mean_absolute_difference_in_changes_between_members_as_percent_of_their_mean_size": 24.7}, "LC-ωPBE-D3(BJ) against ωB97M-V": {"on_each_member's_sign": {"agree": 3, "disagree": 0, "too_close_to_tell": 1}, "on_each_pair's_order": {"agree": 6, "disagree": 0}, "mean_difference": 7.45, "mean_absolute_difference_as_percent_of_the_mean_size": 37.8, "mean_absolute_difference_in_changes_between_members_as_percent_of_their_mean_size": 11.0}, "ωB97M-V in C-PCM against ωB97M-V": {"on_each_member's_sign": {"agree": 3, "disagree": 0, "too_close_to_tell": 1}, "on_each_pair's_order": {"agree": 6, "disagree": 0}, "mean_difference": -6.43, "mean_absolute_difference_as_percent_of_the_mean_size": 50.4, "mean_absolute_difference_in_changes_between_members_as_percent_of_their_mean_size": 36.5}}}]}